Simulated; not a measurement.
{"formula": "Rb6MnSe4", "space_group": "P6_3mc", "property": "magnetic ground state among collinear orders", "method": {"name": "r²SCAN+rVV10", "program": "dft", "known_error": "On insulators without a U in our tests, it told rightly whether a magnet has a net moment or is an antiferromagnet in 124 of 135, missed measured ordered moments by 0.4 μB on average, and gave an order to 9 of 22 that really have none. Its competing phases and elements may have used any of our builds. Put on one zero, their energies agreed within 0.13 meV per atom in nine of ten, but about one magnetic run in fifty ended in another state."}, "notes": ["The moments are spins alone, and a site's is that within a sphere whose radius is about 0.4 of its atom's shortest bond.", "Without a U, the gap in r²SCAN+rVV10 of a compound with moments on an open d shell can be several times too narrow."], "caution": "Some of these results are doubtful; see the notes after them.", "values": {"magnetic_order": "antiferromagnetic", "kind_of_order_is_decided_in_this_method": true, "net_moment_μB_per_formula_unit": 0.0, "site_moments_μB": {"Mn": [4.31, -4.31]}, "list_of_orders": [{"order": "the ground state's order (spins opposed in 2/3 of the Mn–Mn pairs at 7.35 Å)", "energy_meV_per_magnetic_atom": -1.6}, {"order": "spins opposed in half of the Mn–Mn pairs at 7.35 Å", "energy_meV_per_magnetic_atom": -1.6}, {"order": "spins opposed in all of the Mn–Mn pairs at 7.35 Å", "energy_meV_per_magnetic_atom": -1.3}, {"order": "spins opposed in 1/3 of the Mn–Mn pairs at 7.35 Å", "energy_meV_per_magnetic_atom": -1.3}, {"order": "parallel spins", "energy_meV_per_magnetic_atom": 0}]}, "structure": {"cell": {"a": 10.58, "c": 8.166}, "sites": [["Rb", "6c", 0.147, 0.853, 0], ["Rb", "6c", 0.4728, 0.5272, 0.3158], ["Mn", "2b", "1/3", "2/3", 0.7007], ["Se", "2b", "1/3", "2/3", 0.0176], ["Se", "6c", 0.1986, 0.8014, 0.6036]], "relaxed_in": "r²SCAN+rVV10", "starting_structure": "a guess, made by putting other elements into another crystal's structure, and relaxing or resizing it with learned potentials"}, "ground_state": {"method": "r²SCAN+rVV10", "program": "dft", "energy_above_hull_meV_per_atom": 0}, "notes_on_the_results": {"notes": ["By their coarse meshes of k-points, the list's energies can be several meV off.", "Spins are opposed in 2/3 of the Mn–Mn pairs at 7.35 Å and in none at 8.17 Å. The spins form alternating (110) layers, 5.3 Å apart. With its spins parallel, the net moment is 5.00 μB per formula unit, which counts the spin outside the spheres too. The spins lie 7.3 Å or more apart and hardly couple, so they would be paramagnetic at all but the lowest temperatures.", "This is the lowest state found from five collinear starts. The list's distances and energies, per Mn, are from rougher runs with fewer k-points, on the structure relaxed from parallel spins. With the full k-points, and relaxed only where that promised a gain, this state lies 1.3 meV per Mn below parallel spins. Relaxing this order promised next to no gain, so its structure is the one to which the parallel start relaxed."]}}